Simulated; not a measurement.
{"material": "amorphous Al₅₅Si₄₅ oxynitride with 36% N", "family": "silicate, aluminate and oxynitride glasses", "design": {"Al": 55, "Mg": 0, "Sr": 0, "La": 0, "Y": 0, "Sc": 0, "Ta": 0, "Ti": 0, "nitrogen": 36}, "nominal_atomic_percent": {"Al": 22.34, "Si": 18.28, "O": 38.0, "N": 21.38}, "method": "One small cell of this glass, which a learned potential quenched from the melt. r²SCAN in the DFT code relaxed the atoms without spin, in a cell whose volume the potential had set, and HSE06 was run on the result. A gap lies between a cell's highest filled and lowest empty levels at Γ, so tail and defect states count. The formation energy is from the elements' crystals and O₂ and N₂ molecules, with no correction. The quench is many orders of magnitude faster than any real melt's, and the glass has no hydrogen or pores, so a deposited film may be denser or lighter. This composition may crystallise, unmix or lose nitrogen when it is really melted.", "check_against_measurements": "None of these values has been checked against measurements.", "atoms_in_the_cell": {"Al": 19, "N": 17, "O": 31, "Si": 14}, "shows_crystalline_order": false, "formation_energy_ev_per_atom": -2.294, "r2scan_gap_ev": 3.8, "hse06_gap_ev": 4.717, "relaxation": {"converged": true, "steps": 7, "energy_change_ev": -0.095, "largest_force_left_ev_per_angstrom": 0.024}, "structure_from_the_learned_potential": {"cubic_cell_side_angstrom": 9.853, "positions_angstrom": {"Al": [[8.991, 7.187, 3.281], [2.699, 8.792, 6.259], [8.57, 0.82, 0.368], [5.459, 4.87, 9.841], [1.266, 5.25, 8.802], [7.648, 8.345, 5.975], [3.195, 5.291, 2.121], [7.272, 1.643, 7.349], [3.615, 7.175, 8.267], [0.928, 3.523, 6.798], [5.69, 8.785, 8.31], [7.925, 6.601, 0.844], [8.832, 5.867, 6.261], [5.974, 5.948, 3.007], [0.419, 4.604, 1.506], [5.463, 6.012, 6.38], [4.744, 0.189, 3.892], [1.488, 7.312, 0.563], [2.509, 2.469, 3.737]], "N": [[1.894, 5.482, 0.861], [5.036, 9.395, 2.189], [8.299, 0.292, 6.237], [6.094, 0.757, 8.402], [3.26, 8.847, 4.394], [6.677, 9.704, 4.164], [1.82, 0.873, 3.24], [0.826, 3.259, 2.682], [7.174, 7.321, 2.472], [7.256, 5.104, 0.078], [9.042, 1.732, 3.812], [8.939, 4.353, 4.962], [4.427, 4.371, 5.81], [6.232, 4.221, 3.794], [2.484, 8.568, 1.466], [4.607, 5.522, 8.172], [9.119, 9.779, 8.671]], "O": [[0.329, 1.994, 7.275], [9.762, 4.224, 9.665], [4.186, 2.486, 7.711], [3.912, 8.809, 7.495], [3.025, 6.946, 6.114], [0.537, 8.252, 3.256], [1.93, 6.981, 8.685], [0.276, 0.986, 1.089], [6.15, 7.771, 6.785], [4.289, 1.919, 4.325], [2.303, 4.105, 7.812], [4.571, 8.052, 9.641], [7.996, 2.448, 0.54], [1.449, 3.113, 5.124], [7.047, 2.373, 5.55], [1.148, 9.417, 6.605], [5.086, 3.141, 0.072], [9.524, 7.35, 0.097], [4.877, 5.589, 1.602], [5.158, 6.689, 4.507], [7.068, 5.224, 6.254], [8.737, 7.444, 7.288], [8.497, 7.13, 4.957], [7.83, 3.177, 7.954], [0.217, 5.108, 7.258], [9.19, 5.827, 2.162], [2.751, 6.325, 3.449], [3.538, 3.838, 3.177], [7.761, 9.707, 1.552], [7.178, 7.917, 9.33], [3.851, 0.763, 0.052]], "Si": [[9.807, 0.445, 7.197], [3.557, 7.119, 4.558], [3.976, 9.189, 0.878], [0.419, 1.527, 2.539], [8.135, 3.743, 9.455], [3.916, 4.07, 7.388], [6.672, 9.011, 2.477], [4.729, 3.594, 4.347], [7.291, 4.021, 5.105], [8.686, 8.166, 8.749], [1.954, 9.048, 3.047], [7.812, 1.011, 4.734], [0.012, 3.239, 4.195], [4.85, 1.774, 9.057]]}}, "structure_relaxed_by_dft": {"cubic_cell_side_angstrom": 9.853, "positions_angstrom": {"Al": [[8.987, 7.18, 3.268], [2.701, 8.782, 6.256], [8.574, 0.84, 0.382], [5.463, 4.848, 0.006], [1.254, 5.242, 8.804], [7.649, 8.349, 5.98], [3.188, 5.306, 2.122], [7.264, 1.629, 7.36], [3.608, 7.158, 8.273], [0.931, 3.523, 6.783], [5.694, 8.79, 8.323], [7.908, 6.612, 0.824], [8.828, 5.874, 6.258], [5.988, 5.955, 3.001], [0.424, 4.597, 1.493], [5.464, 6.003, 6.391], [4.738, 0.187, 3.876], [1.483, 7.317, 0.569], [2.504, 2.478, 3.712]], "N": [[1.896, 5.482, 0.855], [5.039, 9.384, 2.181], [8.295, 0.288, 6.233], [6.097, 0.753, 8.428], [3.252, 8.832, 4.386], [6.671, 9.714, 4.157], [1.836, 0.878, 3.234], [0.829, 3.243, 2.664], [7.19, 7.33, 2.46], [7.249, 5.11, 0.075], [9.049, 1.729, 3.807], [8.934, 4.367, 4.94], [4.426, 4.367, 5.815], [6.227, 4.228, 3.786], [2.48, 8.564, 1.472], [4.606, 5.504, 8.182], [9.127, 9.792, 8.671]], "O": [[0.307, 2.009, 7.256], [9.757, 4.239, 9.653], [4.226, 2.501, 7.73], [3.915, 8.794, 7.499], [3.043, 6.947, 6.105], [0.522, 8.272, 3.259], [1.917, 6.981, 8.682], [0.29, 0.907, 1.1], [6.155, 7.756, 6.789], [4.288, 1.923, 4.341], [2.297, 4.095, 7.814], [4.562, 8.039, 9.648], [8.04, 2.472, 0.593], [1.442, 3.142, 5.104], [7.053, 2.377, 5.551], [1.158, 9.432, 6.571], [5.124, 3.121, 0.109], [9.515, 7.355, 0.106], [4.865, 5.613, 1.608], [5.148, 6.686, 4.491], [7.066, 5.203, 6.261], [8.752, 7.453, 7.292], [8.481, 7.136, 4.95], [7.781, 3.162, 7.989], [0.219, 5.107, 7.239], [9.202, 5.816, 2.165], [2.726, 6.321, 3.46], [3.542, 3.841, 3.162], [7.754, 9.731, 1.557], [7.185, 7.935, 9.329], [3.853, 0.762, 0.061]], "Si": [[9.812, 0.447, 7.193], [3.553, 7.104, 4.553], [3.965, 9.184, 0.878], [0.426, 1.515, 2.524], [8.125, 3.741, 9.473], [3.909, 4.063, 7.396], [6.676, 9.024, 2.471], [4.73, 3.594, 4.343], [7.292, 4.02, 5.092], [8.692, 8.181, 8.754], [1.954, 9.05, 3.053], [7.815, 1.02, 4.731], [0.005, 3.242, 4.177], [4.862, 1.772, 9.083]]}}, "run_times": ["a learned potential's quench at 7 K/ps in LAMMPS, 4 melts to a run, 4 runs (399 to 401 atoms): 4,814 to 4,957 s each on 4 vCPUs (AMD EPYC).", "a learned potential's quench of 6 small cells in LAMMPS (79 atoms): 323 s on 4 vCPUs (AMD EPYC).", "r²SCAN relaxation, 6 runs (79 to 81 atoms): 31 to 67 s each on 16 vCPUs (AMD EPYC).", "r²SCAN single point, 6 runs (79 to 81 atoms): 5 to 9 s each on 16 vCPUs (AMD EPYC, Intel Xeon).", "HSE06 single point, 6 runs (79 to 81 atoms): 12 to 20 s each on 16 vCPUs (AMD EPYC)."]}